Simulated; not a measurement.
{"reaction": "TaBr5 + H2O2 → Ta(OOH)Br4 + HBr", "what": "Protolysis in the gas: the OOH of H2O2 takes the place of Br on Ta, and that leaves with its H.", "about": "One reaction of two uncharged molecules in the gas. The first is a precursor for atomic layer or chemical vapour deposition, a fragment of one or the product of its earlier exchanges, and the other a co-reactant, etchant, by-product or radical that it may meet. Such reactions run where doses overlap, and are only analogues of those on a surface. The reaction was listed by rule, so the same pair may react faster in another way, and its molecules may never have been made. Each is taken as a monomer, though some, such as BH3 and many of Al's, dimerise. Formulas show which atoms are joined, and no multiple bonds.", "method": {"program": "PySCF 2.15.1, in Gaussian basis sets with density fitting. Elements beyond Kr have scalar-relativistic core potentials, and lighter ones no relativity.", "search": "The learned potential OrbMol-v2 searched each molecule's shapes, conformers and spins. It sought the path from random guesses with the bonds half made, and by drawing the free molecules together, and followed each saddle down on both sides. Isomers of one complex are taken to interconvert freely.", "structures": "The lowest few forms of each molecule and the lowest path's saddles were relaxed in ωB97X-D3(BJ), in def2-TZVP with def2-SVP on C and H. So were that path's intermediates, and the reactants' complex and the deepest one where the potential binds them by over 34 kJ/mol, in one whole spin. That functional also gave the harmonic vibrations (by finite differences), the dipoles, the Mayer bond orders and the Hirshfeld charges, whose free atoms are spherical, spin-restricted Hartree–Fock ones.", "energies": "Single points on those structures in def2-TZVPD, with no counterpoise correction. ωB97M-V is the main method, and each molecule has the spin that is lowest in it. Open shells are unrestricted, and so is a singlet saddle, pair's complex or molecule with a partly filled d shell, where ωB97X-D3(BJ) finds that lower. Those states were tested for stability only in that functional, from which the others start. The d⁰ molecules of Cr, Ru and Os were tested too, unless a doubt says otherwise, but are taken as open shells only where all four functionals prefer that by 8 kJ/mol or more, since exact exchange favours it. Other singlet molecules are restricted and untested. r²SCAN has no exact exchange, and usually puts barriers too low. Spin–orbit coupling is left out, but for the levels of free O, OH and halogen atoms, which are from separate first-order PBE0 runs in our DFT code.", "CCSD(T)": "On restricted Hartree–Fock orbitals with a frozen core, in def2-TZVPP, plus MP2's change on going to def2-QZVPP. It isn't extrapolated to a complete basis. Transition metals' outer s and p shells, and the d shells of Ga to Br and In to I, are correlated in these valence bases with no counterpoise correction, which overbinds their saddles and complexes (by up to 26 kJ/mol, or 39%, in a few tests in MP2).", "thermal_terms": "Ideal gases at 1 bar, of rigid rotors with unscaled harmonic vibrations, each in one conformer. The entropy of modes under about 100 cm⁻¹ is damped by Grimme's formula. All the methods share these terms.", "rates": "Transition-state theory from the free reactants over each saddle, with Eckart's tunnelling. That is in series with their meeting, as hard spheres 5 Å across, and with the products' parting, by detailed balance with such a meeting (or for a single product, with its falling apart at kT/h). They're forward rates, in the limit of high pressure, with any complex in a steady state. An error of 10 kJ/mol changes one eightfold at 300 °C. The shared entropies' error can be tenfold too, and isn't in the spread."}, "known_errors": ["Against measurements on small molecules, ωB97M-V missed three of our five marks. Its reaction enthalpies are off by 7 kJ/mol on average (8%) in 27 cases with no transition metal, which passed, and by 20 (24%) in 14 with one, which missed. Its 16 rates of abstraction are off threefold on average, which passed. Its 12 other rates are off twentyfold, and their changes between like cases by 106%, which missed. The worst are its only two of transition metals: Ti(NMe2)4 with NH3 is ten million times too slow, for no known reason, and Fe(CO)4 with H2, which changes spin, 20,000 times too fast. Its 20 activation energies are off by 7 kJ/mol (42%), which missed. In that order CCSD(T), which lacks that Ti case, is off by 6%, 16%, elevenfold, eightfold and 21%. Four more cases have no calculated rate. Nearly all the rates are of silanes and germanes, and none is of Mo, W, Ru, Rh or Ir, nor of an exchange between centres, a silylation, an addition to an oxo or a transfer of O.", "In 47 random cases with a rate, most of them small, a separate search from other random starts gave one over ten times higher in 1 (2%), by 300,000 times, and over ten times lower in 2.", "DFT refines only the potential's lowest saddle for a stage, unless that fails. "], "molecules": {"TaBr5": {"spin": "singlet", "reacting_bonds": ["Ta–Br 2.46 Å, order 1.15"], "charges_e": ["Ta +0.48"], "dipole_D": 0.01, "symmetry_number": 6}, "H2O2": {"spin": "singlet", "reacting_bonds": ["H–O 0.97 Å, order 0.98"], "dipole_D": 1.85, "symmetry_number": 2}, "Ta(OOH)Br4": {"spin": "singlet", "reacting_bonds": ["Ta–O 1.97 Å, order 0.96; summed over that group's 2 donor atoms, 1.37"], "charges_e": ["Ta +0.52"], "dipole_D": 2.41, "symmetry_number": 1}, "HBr": {"spin": "singlet", "reacting_bonds": ["H–Br 1.42 Å, order 0.99"], "dipole_D": 0.95, "symmetry_number": 1}}, "reaction_enthalpy_at_298_K_kJ_mol": {"ωB97M-V": -28.3, "PW6B95-D3(BJ)": -18.2, "PBE0-D3(BJ)": -14.2, "r²SCAN-D4": -31.7, "CCSD(T)": -27.9, "range": "17.5 kJ/mol, 73% of their mean size", "signs": "agree"}, "of_which_zero_point_kJ_mol": -7.4, "reaction_entropy_at_298_K_J_mol_K": -14.4, "ωB97M-V_reaction_free_energy_at_1_bar_kJ_mol": {"100 °C": -23.2, "200 °C": -22.3, "300 °C": -21.6, "400 °C": -21.1}, "paths": [{"whole_spin": "singlet", "tries": 248, "path": "The lowest found. A lower one may exist.", "stages": [{"saddle_between": "the reactants' complex and the products' complex, by descents in DFT", "imaginary_mode_cm-1": "560i", "enthalpy_over_the_free_reactants_at_298_K_kJ_mol": {"ωB97M-V": 11.1, "PW6B95-D3(BJ)": 14.3, "PBE0-D3(BJ)": 10.6, "r²SCAN-D4": -3.0, "range": "17.3 kJ/mol, 177% of their mean size", "signs": "differ"}, "of_which_zero_point_kJ_mol": -10.2, "entropy_at_298_K_J_mol_K": -160.4, "parting": ["Ta–Br 2.84 Å, order 0.50", "H–O 1.44 Å, order 0.20"], "forming": ["Ta–O 2.04 Å, order 0.80; summed over that group's 2 donor atoms, 0.89", "H–Br 1.55 Å, order 0.71"], "charge_on_the_first_reactants_atoms_e": 0.04, "structure_Å": "Ta 0.00 0.00 0.00; Br -2.32 -0.92 -0.20; Br 0.78 -1.04 -2.00; Br 2.03 1.30 0.43; Br -1.14 1.58 2.06; Br 0.52 -1.61 1.74; O -0.83 1.73 -0.68; H -1.33 2.11 0.62; O -1.55 1.65 -1.90; H -2.28 1.04 -1.67"}], "lowest_complexes_found": [{"what": "the reactants' complex", "enthalpy_over_the_free_reactants_at_298_K_kJ_mol": {"ωB97M-V": -68.4, "PW6B95-D3(BJ)": -63.7, "PBE0-D3(BJ)": -62.2, "r²SCAN-D4": -66.0, "range": "6.2 kJ/mol, 10% of their mean size", "signs": "agree"}, "entropy_at_298_K_J_mol_K": -154.2, "parting": ["Ta–Br 2.52 Å, order 1.01", "H–O 0.98 Å, order 0.93"], "forming": ["Ta–O 2.34 Å, order 0.34; summed over that group's 2 donor atoms, 0.37", "H–Br 2.39 Å, order 0.07"], "charge_on_the_first_reactants_atoms_e": -0.14}]}], "rates": {"°C": [100, 200, 300, 400], "log10_rate_constant_cm3_per_molecule_and_s": {"ωB97M-V": [-16.3, -15.8, -15.5, -15.2], "PW6B95-D3(BJ)": [-16.7, -16.2, -15.8, -15.5], "PBE0-D3(BJ)": [-16.2, -15.8, -15.4, -15.2], "r²SCAN-D4": [-14.4, -14.3, -14.2, -14.1], "range": [2.3, 1.9, 1.6, 1.4]}, "ωB97M-V_log10_chance_per_collision": [-6.9, -6.5, -6.2, -5.9], "ωB97M-V_limited_at_300_°C_by": "a saddle", "ωB97M-V_tunnelling_factor_at_the_highest_saddle": [1.2, 1.1, 1.1, 1.1]}, "run_times": ["search over shapes, conformers and spins, with the learned potential OrbMol-v2, 4 runs (2 to 8 atoms): 14 to 35 s each on 4 vCPUs (AMD EPYC).", "ωB97X-D3(BJ) relaxations and vibrations, and single points in four functionals, in PySCF (6 atoms): 1,615 s on 8 vCPUs (AMD EPYC).", "ωB97X-D3(BJ) relaxations and vibrations, and single points in four functionals, in PySCF, 2 runs (2 to 4 atoms): 10 to 23 s each on 4 vCPUs (AMD EPYC).", "ωB97X-D3(BJ) relaxations and vibrations, and single points in four functionals, in PySCF (8 atoms): 2,789 s on 16 vCPUs (Intel Xeon).", "search for a reaction's path, with the learned potential OrbMol-v2, 2 runs (10 atoms): 312 to 326 s each on 16 vCPUs (AMD EPYC, Intel Xeon).", "ωB97X-D3(BJ) saddle search and vibrations, and single points in four functionals, in PySCF (10 atoms): 5,711 s on 16 vCPUs (AMD EPYC).", "ωB97X-D3(BJ) relaxation of a complex, its vibrations, and single points in four functionals, in PySCF (10 atoms): 1,905 s on 16 vCPUs (AMD EPYC).", "CCSD(T) in a triple-zeta basis, and MP2 in that and a quadruple-zeta one, in PySCF, 2 runs (6 to 8 atoms): 2,667 to 3,232 s each on 32 vCPUs (AMD EPYC).", "CCSD(T) in a triple-zeta basis, and MP2 in that and a quadruple-zeta one, in PySCF, 2 runs (2 to 4 atoms): 6 to 10 s each on 4 vCPUs (AMD EPYC)."]}